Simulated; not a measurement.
{"formula": "La3InCrS7", "space_group": "P1", "property": "effective masses", "method": {"name": "r²SCAN without spin–orbit coupling or phonons, as the bare bands' conductivity masses, averaged over each edge's carriers at 300 K", "program": "The DFT code and BoltzTraP2 26.3.1"}, "notes": ["A carrier's mass is the harmonic mean over directions.", "The distance to the next band is the least at one k-point, among the states within 0.1 eV of the edge.", "A density-of-states mass is that of one band with both spins which would hold as many carriers.", "Spin–orbit coupling on its heavy atoms can change the masses markedly.", "The moments are held in their order, which a real crystal may have lost at 300 K. Another order, even of nearly the same energy, can halve or double a heavy mass.", "Coordinates of k are in the reciprocal axes of the conventional cell.", "The remaining notes are on the crystal's structure and ground state.", "r²SCAN can choose the wrong magnetic order, or give one to a crystal that really has none."], "caution": "Some of these results are doubtful; see the notes after them.", "structure": {"cell": {"a": 6.327, "b": 10.187, "c": 10.208, "alpha": 119.58, "beta": 90.19, "gamma": 90.57}, "sites": [["La", "1a", 0, 0, 0], ["La", "1a", 0.0028, 0.0783, 0.4801], ["La", "1a", 0.0058, 0.6021, 0.0857], ["La", "1a", 0.4981, 0.4555, 0.7099], ["La", "1a", 0.5025, 0.8539, 0.6276], ["La", "1a", 0.5109, 0.3742, 0.2306], ["In", "1a", 0.4293, 0.8951, 0.186], ["In", "1a", 0.9302, 0.5648, 0.5232], ["Cr", "1a", 0.3081, 0.2293, 0.8611], ["Cr", "1a", 0.8068, 0.2321, 0.8585], ["S", "1a", 0.0279, 0.3207, 0.0904], ["S", "1a", 0.0678, 0.3574, 0.7673], ["S", "1a", 0.0908, 0.9976, 0.7207], ["S", "1a", 0.2594, 0.7423, 0.9376], ["S", "1a", 0.2633, 0.1437, 0.2819], ["S", "1a", 0.2631, 0.8019, 0.343], ["S", "1a", 0.3097, 0.5581, 0.5191], ["S", "1a", 0.5328, 0.4617, 0.9965], ["S", "1a", 0.5635, 0.0957, 0.945], ["S", "1a", 0.5915, 0.135, 0.6277], ["S", "1a", 0.7618, 0.3159, 0.4335], ["S", "1a", 0.7622, 0.7147, 0.7711], ["S", "1a", 0.7633, 0.6619, 0.3702], ["S", "1a", 0.809, 0.8924, 0.1868]], "relaxed_in": "r²SCAN", "starting_structure": "a guess, made by putting other elements into a known structure and scaling its cell"}, "values": {"electron_mass_mₑ": 8.0, "electron_masses_by_direction_mₑ": {"at 7° from [111]": 5.0, "at 3° from [01−1]": 9.1, "at 20° from [1−1−1]": 15}, "electron_density_of_states_mass_mₑ": 6.1, "effective_density_of_conduction_states_at_300_K_per_cm3": 3.7e+20, "conduction_bottom_at": "Γ", "distance_to_the_next_conduction_band_of_its_spin_eV": 0.42, "distance_to_the_conduction_bottom_of_the_other_spin_eV": 0.01, "hole_mass_mₑ": 8.0, "hole_masses_by_direction_mₑ": {"at 23° from [1−1−1]": 4.8, "at 14° from [01−1]": 10, "at 14° from [111]": 15}, "hole_density_of_states_mass_mₑ": 4.1, "effective_density_of_valence_states_at_300_K_per_cm3": 2.1e+20, "valence_top_at": "zone-boundary point k = (0.5, 0, 0)", "distance_to_the_next_valence_band_of_its_spin_eV": 1.06, "distance_to_the_valence_top_of_the_other_spin_eV": 0.02}, "ground_state": {"method": "r²SCAN", "program": "dft", "energy_above_hull_meV_per_atom": 28, "magnetic_order": "ferrimagnetic"}, "notes_on_the_results": {"notes": ["HSE06 puts the conduction bottom at zone-boundary point k = (0.5, 0, −0.5), so the electrons' masses may differ from these.", "The gap of these bands, 0.71 eV, is well under HSE06's, 2.13, but HSE06 can overstate the gaps of such compounds, so either may be the nearer.", "The remaining notes are on the crystal's structure and ground state.", "The crystal's relaxation began in space group P6_3 with 24 atoms in the primitive cell, and didn't keep that symmetry.", "Its opposed Cr moments are equal, as in an antiferromagnet, and it counts as ferrimagnetic only because no symmetry relates their sites.", "Against the structure on which the magnetic orders were first compared, the lowest one's relaxation strains the crystal by up to 1.0% and shifts atoms by up to 0.25 Å.", "Without a U, the gap in r²SCAN of a compound with moments on an open d shell can be several times too narrow."], "on_the_method": {"known_error": "We have no test on magnets or on bands as narrow as its electrons' and holes', whose masses depend strongly on the functional, and whose real carriers often hop as small polarons."}}, "run_times": {"this_property": ["r²SCAN single point with band energies, 4 runs (24 atoms, 80 k-points, spin-polarised): from 1.7 min (bands at 52 k-points) to 5.0 min (bands at 320 k-points) on 16 vCPUs (AMD EPYC), summing to 15 min.", "BoltzTraP2, band interpolation and Boltzmann transport (24 atoms, 4 bands, 312 irreducible k-points): 3 s on 4 vCPUs (AMD EPYC).", "Together these used 4.1 vCPU-hours."]}}